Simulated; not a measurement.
{"formula": "RaB2O4", "space_group": "Pbcn", "property": "orbital make-up of the electronic states", "method": {"name": "r²SCAN, with Löwdin's projections of the states", "program": "our DFT code", "known_error": "In our tests on 61 crystals, our DFT code and VASP agreed within 0.05 eV on a centre and 1 point on a share nine times in ten, but another choice of orbitals often changes a share by 10 to 60% of itself, and typically moves a centre by 0.1 eV, or by 0.3 for an early metal's d and 0.7 for a metal's p."}, "notes": ["Our DFT code projects the states on free atoms' orbitals, made orthogonal by Löwdin's method, and our own script averages over energy, so counts and shares are approximate.", "A shell's centre is the mean energy of the middle 80% of its filled states, over all its element's atoms, and its marks are the means around their 10% and 90% points. Its count includes its share of the bonds, so a formally empty shell has one too.", "What a shell has below the lowest energy that is counted, as in the 2s bands of N, O and F, is left out, so its count can be short.", "Energies are from the valence-band top, and states are counted down to −12 eV. A shell may have gaps between its marks, so its centre is a mean and needn't be a level. Weight in a distant band can pull a mark far out, and the centre too.", "The shares of the highest filled and the lowest empty state are means over any states that are degenerate with them. Those within 0.3 eV can differ, since a flatter band nearby can outweigh that state.", "The empty d shell of Ra is projected on for the shares, and not for the counts.", "The d shell of Ra is wide enough to take in part of the neighbours' states, so its weight in the filled states can be too high.", "The values leave out spin–orbit coupling.", "The remaining notes are on the crystal's structure and ground state.", "Nearly all the compounds of Ra from which the hull is built are copies of like elements' compounds, so a missing competing phase is likelier than usual.", "The gap in r²SCAN is typically 20 to 30% too narrow, by our tests."], "caution": "Some of these results are doubtful; see the notes after them.", "values": {"filled_shells": {"B 2p": {"electrons_per_atom": 1.1, "centre_eV": -4.69, "lower_mark_eV": -8.1, "upper_mark_eV": -1.9}, "O 2p": {"electrons_per_atom": 5.0, "centre_eV": -2.65, "lower_mark_eV": -7.4, "upper_mark_eV": -0.3}}, "shares_within_0.3_eV_of_the_valence_band_top_percent": {"O 2p": 92, "Ra 6d": 2, "B 2p": 1, "the rest": 5}, "shares_within_0.3_eV_of_the_conduction_band_bottom_percent": {"Ra 6d": 9, "O 2p": 1, "B 2p": 1, "the rest": 88}, "shares_of_the_highest_filled_state_percent": {"O 2p": 94, "Ra 6d": 1, "B 2p": 1, "the rest": 4}, "shares_of_the_lowest_empty_state_percent": {"Ra 6d": 8, "B 2p": 1, "the rest": 91}}, "structure": {"cell": {"a": 12.722, "b": 4.445, "c": 7.471}, "sites": [["Ra", "4c", 0, 0.2602, 0.25], ["B", "8d", 0.1973, 0.1716, 0.6122], ["O", "8d", 0.0987, 0.2588, 0.5857], ["O", "8d", 0.2156, 0.1411, 0.1299]], "relaxed_in": "r²SCAN", "starting_structure": "a guess, made by putting other elements into another crystal's structure, with its cell estimated from like compounds, by learned potentials and a fit to DFT's volumes"}, "ground_state": {"method": "r²SCAN", "program": "our DFT code", "energy_above_hull_meV_per_atom": 23, "magnetic_order": "none"}, "notes_on_the_results": {"notes": ["The rest of the states lies in shells that aren't named, such as most elements' outer s, or in no orbital, as between the atoms. At the conduction-band bottom it is so large that the named shells are a poor description. Most metals' empty p shells aren't projected on, so their neighbours' counts and shares take in part of that weight.", "The remaining notes are on the crystal's structure and ground state.", "The crystal lies 23 meV per atom above another structure of this formula, one built by analogy with a form of BaB₂O₄, in space group R-3c."]}, "run_times": {"this_property": ["Our DFT code, r²SCAN single point with density of states, 2 runs (28 atoms, 72 k-points, 520-point k-mesh for the density of states): 79 to 84 s each on 16 vCPUs (Intel Xeon).", "Of these, the runs added for the analysis of the shells (methods run: r²SCAN) used 21 vCPU-minutes.", "Of these, the runs added for the analysis of the band edges (methods run: r²SCAN) used 22 vCPU-minutes.", "A calculation may also rest on runs that weren't added for it."]}}